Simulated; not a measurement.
{"formula": "Na4OsH6", "space_group": "R-3c", "property": "effective masses", "method": {"name": "r²SCAN without spin–orbit coupling or phonons, as the bare bands' conductivity masses, averaged over each edge's carriers at 300 K", "program": "The DFT code and BoltzTraP2 26.3.1"}, "notes": ["A carrier's mass is the harmonic mean over directions.", "The distance to the next band is the least at one k-point, among the states within 0.1 eV of the edge.", "Spin–orbit coupling on its heavy atoms can change the masses markedly.", "Coordinates of k are in the reciprocal axes of the conventional cell.", "The remaining notes are on the crystal's structure and ground state.", "The gap in r²SCAN is typically 20 to 30% too narrow, by our tests.", "With spin–orbit coupling a gap in r²SCAN is usually too narrow, so it needn't be nearer the real one than the gap without."], "caution": "Some of these results are doubtful; see the notes after them.", "structure": {"cell": {"a": 9.082, "c": 11.374}, "sites": [["Na", "6a", 0, 0, 0.25], ["Na", "18e", 0.3815, 0, 0.25], ["Os", "6b", 0, 0, 0], ["H", "36f", 0.0306, 0.1702, 0.4124]], "relaxed_in": "r²SCAN", "starting_structure": "a guess, made by putting other elements into another crystal's structure, and relaxing or resizing it with learned potentials"}, "values": {"electron_mass_mₑ": 0.68, "electron_masses_by_direction_mₑ": {"in the ab plane": 0.7, "along c": 0.64}, "electron_density_of_states_mass_mₑ": 1.1, "effective_density_of_conduction_states_at_300_K_per_cm3": 3.1e+19, "conduction_bottom_at": "Γ", "distance_to_the_next_conduction_band_eV": 0.0, "hole_mass_mₑ": 9.3, "hole_masses_by_direction_mₑ": {"in the ab plane": 11, "along c": 7.2}, "hole_density_of_states_mass_mₑ": 20, "effective_density_of_valence_states_at_300_K_per_cm3": 2.2e+21, "valence_top_at": "zone-boundary point k = (0, 0.5, 1)", "distance_to_the_next_valence_band_eV": 0.0}, "ground_state": {"method": "r²SCAN", "program": "dft", "energy_above_hull_meV_per_atom": 0, "magnetic_order": "none"}, "notes_on_the_results": {"notes": ["With spin–orbit coupling the valence top is at Γ, so the holes' masses may differ from these."], "on_the_method": {"known_error": "We have no test on bands as narrow as its holes', whose masses depend strongly on the functional, and whose real carriers often hop as small polarons."}}, "run_times": {"this_property": ["r²SCAN single point with band energies, 2 runs (22 atoms, 32 k-points): 9 s (bands at 1 k-point) and 15 s (bands at 31 k-points) on 4 vCPUs (Intel Xeon).", "r²SCAN single point with band energies, 5 runs (22 atoms, 32 k-points): from 9 s (bands at 91 k-points) to 27 s (bands at 320 k-points) on 16 vCPUs, summing to 79 s.", "BoltzTraP2, band interpolation and Boltzmann transport (22 atoms, 9 bands, 526 irreducible k-points): 20 s on 4 vCPUs (AMD EPYC).", "Together these used 24 vCPU-minutes."]}}